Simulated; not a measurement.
{"series": "Core-level shifts of the host's atoms around a guest on a site of Si next to Ge on a site of Si in silicon", "what_changes": "the guest and the charge, and with them at times the shape or the kind of site", "about": "These values are gathered from the members' own records, and the series may have further members that aren't given here. A pair of members is compared in the methods that have both. The methods disagree on it if two put it in opposite orders, each by more than any stated margin, and it's otherwise too close to tell if one is within that margin. Signs are counted likewise. A percentage is null where the mean size is within the margin. Agreement between methods doesn't show that they're right.", "quantities": [{"quantity": "the Si 2p shift of the defect's own Si, or else of the one whose bonds it changes most, or if our count of bonds finds none, of the one within 5.5 Å that has the largest initial-state shift, against its own site in the perfect crystal (or, if it's on none, the mean of the sites), in eV", "methods_and_checks": ["Each is a ΔSCF shift in VASP, with a whole core hole, on r²SCAN's structure in a cell of 216 sites, and is positive for a higher binding energy. A small v is a vacancy. This method missed its lab check: r²SCAN's shifts of hosts' atoms were a mean 56% off those measured for the same bonds at surfaces, at interfaces and in films, mostly too large at charged defects and too small at neutral ones, and its shifts of guests were 89% off. That of Si–H in silicon had the wrong sign, and no metal's line was checked. In our tests on a few gas molecules, the frozen core of this PAW file for Si made Si 2p shifts about 10% larger than all-electron ΔSCF's in PySCF with bonds to F or Cl, and about 20% with bonds to O. With one k-point, atoms that should be alike beside a deep defect in silicon can differ in their places and shifts, and the most shifted of them is the one given. "], "members": [{"member": "Al_Si–Ge_Si(-1)", "note": "The Si is on or near a site of its own, 2.4 Å from the nearest part of the defect, and has 3 Si at 2.34 Å and 1 Al at 2.41 Å.", "r²SCAN": -0.85, "HSE06": -0.86, "PBEsol": -0.78}, {"member": "As_Si–Ge_Si(+1)", "note": "The Si is on or near a site of its own, 2.4 Å from the nearest part of the defect, and has 3 Si at 2.35 to 2.36 Å and 1 As at 2.41 Å.", "r²SCAN": 0.78, "HSE06": 0.8, "PBEsol": 0.71}, {"member": "B_Si–Ge_Si(-1)", "note": "The Si is on or near a site of its own, 2.1 Å from the nearest part of the defect, and has 1 B at 2.07 Å and 3 Si at 2.38 to 2.39 Å.", "r²SCAN": -0.33, "HSE06": -0.33, "PBEsol": -0.3}, {"member": "Bi_Si–Ge_Si(+1)", "note": "The Si is on or near a site of its own, 2.6 Å from the nearest part of the defect, and has 3 Si at 2.34 Å and 1 Bi at 2.62 Å.", "r²SCAN": 0.49, "HSE06": 0.51, "PBEsol": 0.46}, {"member": "Ga_Si–Ge_Si(-1)", "note": "The Si is on or near a site of its own, 2.4 Å from the nearest part of the defect, and has 3 Si at 2.34 to 2.35 Å and 1 Ga at 2.38 Å.", "r²SCAN": -0.71, "HSE06": -0.74, "PBEsol": -0.65}, {"member": "Ge_Si–Ge_Si(0)", "note": "The Si is on or near a site of its own, 2.4 Å from the nearest part of the defect, and has 3 Si at 2.35 Å and 1 Ge at 2.39 Å.", "r²SCAN": 0.01, "HSE06": 0.0, "PBEsol": 0.01}], "agreement": {"margin": 0.1, "all methods": {"on_each_member's_sign": {"agree": 5, "disagree": 0, "too_close_to_tell": 1}, "on_each_pair's_order": {"agree": 15, "disagree": 0}}, "HSE06 against r²SCAN": {"on_each_member's_sign": {"agree": 5, "disagree": 0, "too_close_to_tell": 1}, "on_each_pair's_order": {"agree": 15, "disagree": 0}, "mean_difference": -0.00167, "mean_absolute_difference_as_percent_of_the_mean_size": 2.8, "mean_absolute_difference_in_changes_between_members_as_percent_of_their_mean_size": 2.9}, "PBEsol against r²SCAN": {"on_each_member's_sign": {"agree": 5, "disagree": 0, "too_close_to_tell": 1}, "on_each_pair's_order": {"agree": 15, "disagree": 0}, "mean_difference": 0.01, "mean_absolute_difference_as_percent_of_the_mean_size": 8.2, "mean_absolute_difference_in_changes_between_members_as_percent_of_their_mean_size": 8.3}}}]}